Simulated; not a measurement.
{"formula": "MgNb2O4", "space_group": "Pbcm", "property": "infrared spectrum", "method": {"name": "r²SCAN, from the harmonic vibrations at Γ and the Born charges", "program": "dft", "known_error": "In our tests of r²SCAN on 200 measured infrared and Raman lines of 41 crystals, half of the frequencies were within 1.6% and nine in ten within 7%, soft ones worst, but no intensity was compared with a measurement."}, "notes": ["By symmetry, the optical modes are 12Ag + 13B1g + 9B2g + 8B3g, seen in Raman spectra alone; 8B1u + 12B2u + 11B3u, seen in infrared spectra alone; and 8Au, seen in neither.", "Only a few kinds of bond are examined in naming a mode's motion, so it may also stretch others.", "The lines are at their harmonic, transverse frequencies, and a negative one is imaginary. Stability away from Γ wasn't calculated. Intensities are areas, averaged over directions and for a mole of the formula as it's written. A relative one has the largest as 100, and is null where symmetry forbids the line. Brackets give the direction of the field that is absorbed. Only the main shares of the kinetic energy are given.", "The remaining notes are on the crystal's structure and ground state.", "The crystal lies 37 meV per atom above another structure of this formula, one from our own calculations in space group Pnnm.", "The gap in r²SCAN is typically 20 to 30% too narrow, by our tests."], "caution": "Some of these results are doubtful; see the notes after them.", "structure": {"cell": {"a": 4.997, "b": 11.007, "c": 5.773}, "sites": [["Mg", "4d", 0.1876, 0.0034, 0.25], ["Nb", "4c", 0.344, 0.25, 0], ["Nb", "4d", 0.1603, 0.7443, 0.25], ["O", "4d", 0.477, 0.866, 0.25], ["O", "4d", 0.4948, 0.1298, 0.25], ["O", "8e", 0.0082, 0.1267, 0.5032]], "relaxed_in": "r²SCAN", "starting_structure": "a guess, made by putting other elements into another crystal's structure, and relaxing or resizing it with learned potentials"}, "values": {"infrared_active_lines": 31, "strongest_line_cm-1": 455, "its_intensity_km_per_mol": 931, "total_intensity_km_per_mol": 3453, "highest_polar_longitudinal_frequency_cm-1": 725, "lines": [{"frequency_cm-1": -18, "symmetry": "B2g", "relative_intensity": null, "raman_active": true, "kinetic_energy": "Nb 74%, O 25%"}, {"frequency_cm-1": 44, "symmetry": "Ag", "relative_intensity": null, "raman_active": true, "kinetic_energy": "Nb 75%, O 24%"}, {"frequency_cm-1": 138, "symmetry": "B1u (∥ c)", "relative_intensity": 12, "raman_active": false, "kinetic_energy": "Mg 83%", "motion": "stretches Mg–O"}, {"frequency_cm-1": 138, "symmetry": "Au", "relative_intensity": null, "raman_active": false, "kinetic_energy": "Mg 98%", "motion": "stretches Mg–O"}, {"frequency_cm-1": 157, "symmetry": "B1g", "relative_intensity": null, "raman_active": true, "kinetic_energy": "Nb 77%, O 20%"}, {"frequency_cm-1": 198, "symmetry": "B2g", "relative_intensity": null, "raman_active": true, "kinetic_energy": "Mg 63%, Nb 31%"}, {"frequency_cm-1": 198, "symmetry": "B2u (∥ b)", "relative_intensity": 0, "raman_active": false, "kinetic_energy": "Mg 88%"}, {"frequency_cm-1": 212, "symmetry": "Ag", "relative_intensity": null, "raman_active": true, "kinetic_energy": "Nb 65%, Mg 19%, O 16%"}, {"frequency_cm-1": 214, "symmetry": "B3g", "relative_intensity": null, "raman_active": true, "kinetic_energy": "Mg 94%", "motion": "stretches Mg–O"}, {"frequency_cm-1": 221, "symmetry": "B3u (∥ a)", "relative_intensity": 6, "raman_active": false, "kinetic_energy": "Mg 83%, Nb 17%", "motion": "stretches Mg–O"}, {"frequency_cm-1": 227, "symmetry": "B1g", "relative_intensity": null, "raman_active": true, "kinetic_energy": "Mg 59%, Nb 35%"}, {"frequency_cm-1": 230, "symmetry": "B1u (∥ c)", "relative_intensity": 1, "raman_active": false, "kinetic_energy": "Nb 72%, O 21%"}, {"frequency_cm-1": 237, "symmetry": "Ag", "relative_intensity": null, "raman_active": true, "kinetic_energy": "Mg 92%", "motion": "stretches Mg–O"}, {"frequency_cm-1": 248, "symmetry": "B2g", "relative_intensity": null, "raman_active": true, "kinetic_energy": "Nb 78%"}, {"frequency_cm-1": 254, "symmetry": "B1u (∥ c)", "relative_intensity": 0, "raman_active": false, "kinetic_energy": "Nb 84%, O 16%"}, {"frequency_cm-1": 256, "symmetry": "B3u (∥ a)", "relative_intensity": 0, "raman_active": false, "kinetic_energy": "Nb 79%"}, {"frequency_cm-1": 258, "symmetry": "B2u (∥ b)", "relative_intensity": 0, "raman_active": false, "kinetic_energy": "Nb 85%"}, {"frequency_cm-1": 261, "symmetry": "B1g", "relative_intensity": null, "raman_active": true, "kinetic_energy": "Nb 59%, Mg 31%"}, {"frequency_cm-1": 265, "symmetry": "B2g", "relative_intensity": null, "raman_active": true, "kinetic_energy": "Nb 58%, Mg 26%, O 16%"}, {"frequency_cm-1": 282, "symmetry": "B3g", "relative_intensity": null, "raman_active": true, "kinetic_energy": "Nb 82%, O 17%"}, {"frequency_cm-1": 283, "symmetry": "Au", "relative_intensity": null, "raman_active": false, "kinetic_energy": "Nb 85%"}, {"frequency_cm-1": 287, "symmetry": "B2u (∥ b)", "relative_intensity": 0, "raman_active": false, "kinetic_energy": "Nb 83%"}, {"frequency_cm-1": 292, "symmetry": "B1g", "relative_intensity": null, "raman_active": true, "kinetic_energy": "Nb 77%"}, {"frequency_cm-1": 323, "symmetry": "B1g", "relative_intensity": null, "raman_active": true, "kinetic_energy": "Mg 65%, Nb 28%", "motion": "stretches Mg–O"}, {"frequency_cm-1": 339, "symmetry": "Au", "relative_intensity": null, "raman_active": false, "kinetic_energy": "Nb 86%"}, {"frequency_cm-1": 342, "symmetry": "B3g", "relative_intensity": null, "raman_active": true, "kinetic_energy": "Nb 85%"}, {"frequency_cm-1": 350, "symmetry": "Ag", "relative_intensity": null, "raman_active": true, "kinetic_energy": "Mg 62%, Nb 33%"}, {"frequency_cm-1": 356, "symmetry": "B2u (∥ b)", "relative_intensity": 32, "raman_active": false, "kinetic_energy": "Nb 45%, Mg 42%", "motion": "stretches Mg–O"}, {"frequency_cm-1": 365, "symmetry": "B3u (∥ a)", "relative_intensity": 0, "raman_active": false, "kinetic_energy": "Nb 80%, O 16%"}, {"frequency_cm-1": 366, "symmetry": "B2u (∥ b)", "relative_intensity": 30, "raman_active": false, "kinetic_energy": "Nb 46%, Mg 36%, O 17%", "motion": "stretches Mg–O"}, {"frequency_cm-1": 367, "symmetry": "B1g", "relative_intensity": null, "raman_active": true, "kinetic_energy": "Nb 67%, O 18%, Mg 15%"}, {"frequency_cm-1": 378, "symmetry": "Ag", "relative_intensity": null, "raman_active": true, "kinetic_energy": "Nb 68%, Mg 19%"}, {"frequency_cm-1": 403, "symmetry": "B3g", "relative_intensity": null, "raman_active": true, "kinetic_energy": "O 97%", "motion": "stretches Nb–O and Mg–O"}, {"frequency_cm-1": 409, "symmetry": "Au", "relative_intensity": null, "raman_active": false, "kinetic_energy": "O 99%", "motion": "stretches Nb–O and Mg–O"}, {"frequency_cm-1": 413, "symmetry": "B3u (∥ a)", "relative_intensity": 0, "raman_active": false, "kinetic_energy": "Mg 70%, O 21%"}, {"frequency_cm-1": 418, "symmetry": "B1u (∥ c)", "relative_intensity": 24, "raman_active": false, "kinetic_energy": "O 88%", "motion": "stretches Nb–O"}, {"frequency_cm-1": 418, "symmetry": "B1g", "relative_intensity": null, "raman_active": true, "kinetic_energy": "O 90%"}, {"frequency_cm-1": 424, "symmetry": "B2g", "relative_intensity": null, "raman_active": true, "kinetic_energy": "O 93%", "motion": "stretches Nb–O"}, {"frequency_cm-1": 427, "symmetry": "B2g", "relative_intensity": null, "raman_active": true, "kinetic_energy": "O 83%, Nb 17%", "motion": "stretches Nb–O"}, {"frequency_cm-1": 428, "symmetry": "B2u (∥ b)", "relative_intensity": 0, "raman_active": false, "kinetic_energy": "O 93%", "motion": "stretches Nb–O and Mg–O"}, {"frequency_cm-1": 430, "symmetry": "B3g", "relative_intensity": null, "raman_active": true, "kinetic_energy": "O 96%", "motion": "stretches Nb–O"}, {"frequency_cm-1": 431, "symmetry": "Au", "relative_intensity": null, "raman_active": false, "kinetic_energy": "O 95%", "motion": "stretches Nb–O"}, {"frequency_cm-1": 435, "symmetry": "B1u (∥ c)", "relative_intensity": 0, "raman_active": false, "kinetic_energy": "O 92%", "motion": "stretches Nb–O"}, {"frequency_cm-1": 445, "symmetry": "Ag", "relative_intensity": null, "raman_active": true, "kinetic_energy": "O 79%, Nb 19%", "motion": "stretches Nb–O"}, {"frequency_cm-1": 447, "symmetry": "B3g", "relative_intensity": null, "raman_active": true, "kinetic_energy": "O 88%", "motion": "stretches Nb–O"}, {"frequency_cm-1": 448, "symmetry": "Au", "relative_intensity": null, "raman_active": false, "kinetic_energy": "O 96%", "motion": "stretches Nb–O"}, {"frequency_cm-1": 453, "symmetry": "B2u (∥ b)", "relative_intensity": 0, "raman_active": false, "kinetic_energy": "O 88%", "motion": "stretches Nb–O"}, {"frequency_cm-1": 455, "symmetry": "B3u (∥ a)", "relative_intensity": 100, "raman_active": false, "kinetic_energy": "O 80%, Nb 18%", "motion": "stretches Nb–O"}, {"frequency_cm-1": 458, "symmetry": "B2g", "relative_intensity": null, "raman_active": true, "kinetic_energy": "O 81%, Nb 19%", "motion": "stretches Nb–O"}, {"frequency_cm-1": 459, "symmetry": "B1u (∥ c)", "relative_intensity": 74, "raman_active": false, "kinetic_energy": "O 80%, Nb 20%", "motion": "stretches Nb–O"}, {"frequency_cm-1": 461, "symmetry": "Au", "relative_intensity": null, "raman_active": false, "kinetic_energy": "O 89%", "motion": "stretches Nb–O"}, {"frequency_cm-1": 466, "symmetry": "B1u (∥ c)", "relative_intensity": 13, "raman_active": false, "kinetic_energy": "O 87%", "motion": "stretches Nb–O"}, {"frequency_cm-1": 470, "symmetry": "B1g", "relative_intensity": null, "raman_active": true, "kinetic_energy": "O 95%", "motion": "stretches Nb–O"}, {"frequency_cm-1": 472, "symmetry": "Ag", "relative_intensity": null, "raman_active": true, "kinetic_energy": "O 93%", "motion": "stretches Nb–O"}, {"frequency_cm-1": 474, "symmetry": "B3u (∥ a)", "relative_intensity": 3, "raman_active": false, "kinetic_energy": "O 96%", "motion": "stretches Nb–O"}, {"frequency_cm-1": 479, "symmetry": "Ag", "relative_intensity": null, "raman_active": true, "kinetic_energy": "O 94%", "motion": "stretches Nb–O"}, {"frequency_cm-1": 480, "symmetry": "B3g", "relative_intensity": null, "raman_active": true, "kinetic_energy": "O 99%", "motion": "stretches Nb–O"}, {"frequency_cm-1": 482, "symmetry": "B1u (∥ c)", "relative_intensity": 0, "raman_active": false, "kinetic_energy": "O 89%", "motion": "stretches Nb–O"}, {"frequency_cm-1": 483, "symmetry": "B3u (∥ a)", "relative_intensity": 1, "raman_active": false, "kinetic_energy": "O 88%", "motion": "stretches Nb–O"}, {"frequency_cm-1": 484, "symmetry": "B1g", "relative_intensity": null, "raman_active": true, "kinetic_energy": "O 93%", "motion": "stretches Nb–O"}, {"frequency_cm-1": 487, "symmetry": "B2u (∥ b)", "relative_intensity": 8, "raman_active": false, "kinetic_energy": "O 86%", "motion": "stretches Nb–O"}, {"frequency_cm-1": 489, "symmetry": "B2g", "relative_intensity": null, "raman_active": true, "kinetic_energy": "O 88%", "motion": "stretches Nb–O"}, {"frequency_cm-1": 490, "symmetry": "Au", "relative_intensity": null, "raman_active": false, "kinetic_energy": "O 91%", "motion": "stretches Nb–O"}, {"frequency_cm-1": 494, "symmetry": "B2u (∥ b)", "relative_intensity": 0, "raman_active": false, "kinetic_energy": "O 97%", "motion": "stretches Nb–O"}, {"frequency_cm-1": 512, "symmetry": "B1g", "relative_intensity": null, "raman_active": true, "kinetic_energy": "O 91%", "motion": "stretches Nb–O"}, {"frequency_cm-1": 518, "symmetry": "Ag", "relative_intensity": null, "raman_active": true, "kinetic_energy": "O 95%", "motion": "stretches Nb–O and Mg–O"}, {"frequency_cm-1": 523, "symmetry": "B3u (∥ a)", "relative_intensity": 8, "raman_active": false, "kinetic_energy": "O 91%", "motion": "stretches Nb–O"}, {"frequency_cm-1": 525, "symmetry": "Ag", "relative_intensity": null, "raman_active": true, "kinetic_energy": "O 89%", "motion": "stretches Nb–O"}, {"frequency_cm-1": 530, "symmetry": "B2u (∥ b)", "relative_intensity": 0, "raman_active": false, "kinetic_energy": "O 88%", "motion": "stretches Nb–O"}, {"frequency_cm-1": 534, "symmetry": "B3u (∥ a)", "relative_intensity": 7, "raman_active": false, "kinetic_energy": "O 90%", "motion": "stretches Nb–O"}, {"frequency_cm-1": 545, "symmetry": "B2g", "relative_intensity": null, "raman_active": true, "kinetic_energy": "O 93%", "motion": "stretches Nb–O"}, {"frequency_cm-1": 549, "symmetry": "B1g", "relative_intensity": null, "raman_active": true, "kinetic_energy": "O 92%", "motion": "stretches Nb–O"}, {"frequency_cm-1": 559, "symmetry": "B1g", "relative_intensity": null, "raman_active": true, "kinetic_energy": "O 89%", "motion": "stretches Nb–O"}, {"frequency_cm-1": 564, "symmetry": "B3g", "relative_intensity": null, "raman_active": true, "kinetic_energy": "O 89%", "motion": "stretches Nb–O"}, {"frequency_cm-1": 578, "symmetry": "B3u (∥ a)", "relative_intensity": 0, "raman_active": false, "kinetic_energy": "O 93%", "motion": "stretches Nb–O"}, {"frequency_cm-1": 587, "symmetry": "Ag", "relative_intensity": null, "raman_active": true, "kinetic_energy": "O 90%", "motion": "stretches Nb–O"}, {"frequency_cm-1": 607, "symmetry": "B2u (∥ b)", "relative_intensity": 0, "raman_active": false, "kinetic_energy": "O 92%", "motion": "stretches Nb–O"}, {"frequency_cm-1": 642, "symmetry": "B2u (∥ b)", "relative_intensity": 47, "raman_active": false, "kinetic_energy": "O 72%, Nb 27%", "motion": "stretches Nb–O"}, {"frequency_cm-1": 662, "symmetry": "Ag", "relative_intensity": null, "raman_active": true, "kinetic_energy": "O 99%", "motion": "stretches Nb–O"}, {"frequency_cm-1": 670, "symmetry": "B3u (∥ a)", "relative_intensity": 0, "raman_active": false, "kinetic_energy": "O 86%", "motion": "stretches Mg–O and Nb–O"}, {"frequency_cm-1": 728, "symmetry": "B1g", "relative_intensity": null, "raman_active": true, "kinetic_energy": "O 80%, Nb 20%", "motion": "stretches Nb–O"}]}, "ground_state": {"method": "r²SCAN", "program": "dft", "energy_above_hull_meV_per_atom": 37, "magnetic_order": "none"}, "notes_on_the_results": {"notes": ["The Born charges, as means over directions and each element's atoms, are 2.45 for Mg, 2.30 for Nb and −1.76 for O. A line's dipole needn't follow from the mean Born charges, since their principal values run from 1.96 to 3.39 for Mg, from 1.37 to 2.99 for Nb and from −2.12 to −1.31 for O.", "The lowest vibration at Γ, at 18i cm⁻¹, is too near zero to tell whether the crystal would distort."]}, "run_times": {"this_property": ["r²SCAN DFPT Γ-point phonons, permittivity and Born charges with their ground state (28 atoms, 48 k-points, further k-points of its own for the field's response): 1.9 min on 16 vCPUs (AMD EPYC)."]}}